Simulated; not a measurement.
{"material": "P6₃/mmc Ti₃Al(0001) on Fd-3m ZnRh₂O₄(111)", "family": "metals on semiconductors and insulators", "design": {"substrate": "ZnRh2O4", "film": "Ti3Al", "fit": 1}, "method": "One abrupt interface between two stoichiometric slabs in vacuum, at 0 K, with the film strained to the substrate. Indices are on the axes of each space group's standard setting. Each crystal was relaxed beforehand in r²SCAN+rVV10 in VASP. The learned potential PET-MAD ranked its faces and endings, and with D3 chose the arrangement, and but for magnetic metals and some other magnets set the film's thinning and inner displacements and each slab's far face, which DFT holds as they are. r²SCAN+rVV10 in our DFT code (PAW, 480 eV, dipole correction) relaxed up to 6 Å on each side of the interface, and the same atoms of each slab alone, for up to three pairs of endings. The values are those of the pair with the highest work of separation less the cost of its two cuts, which is the potential's less what the bare slabs gain in DFT. Band edges are those of the unstrained bulk crystals in HSE06, plus any spin–orbit shift from r²SCAN in VASP, lined up by the atoms' potentials in each slab's middle, and followed to the interface along any field there.", "check_against_measurements": {"summary": "The barriers were compared with published measurements on 249 pairs, whatever face was measured and with a pair's two barriers related by its measured gap, and were 0.45 eV off for electrons and 0.53 for holes (root mean square), with the largest misses on wide gaps. Their differences between two substrates under one metal beat predicting none, though for electrons only narrowly without the gaps of over 5 eV, but those between two metals on one substrate didn't: they were 0.44 eV off against 0.38, though 70% of those measured at 0.2 eV or more had the right sign. The works were compared with those of 62 pairs, mostly from liquid drops on ceramics or glass and then raised by 28% (the median by which the solid metals' calculated surface energies exceed their liquids' measured surface tensions), and were 0.76 J/m² too high on average, most of all on nitrides, SiC and diamond, and their differences were worse than predicting none (1.04 against 0.54 J/m²). The dipole is unchecked. Where two metals' barriers were calculated to differ by 0.65 eV or more, the measured difference was typically a third of that, so a ranking of metals is the calculation's, and may not hold in real contacts. The 25 electron barriers that were calculated at 0.6 eV or less, with 1.5 eV or more for holes, were 0.5 eV too low on average. About a fifth of the library was added after this comparison: most of its magnets, ordered alloys and semimetals, every crystal of over 24 atoms, and those with Pr, Nd or a noble gas. Eleven electron barriers with those metals, seven of them Cr's, were then 0.77 eV off, or 0.43 without Cr on BN, which was 2.2 eV too low. Three more were stopped unfinished.", "properties": {"electron barrier": {"bar": "missed, with an error in a change of substrate of 0.63 eV, against a bar of 0.40 and 1.31 for predicting no change", "least_change_taken_as_resolved": "0.65 eV"}, "hole barrier": {"bar": "missed, with an error in a change of substrate of 0.80 eV, against a bar of 0.40 and 1.71 for predicting no change", "least_change_taken_as_resolved": "0.8 eV"}}, "failed": {"a barrier's change between two metals on one substrate": "an error of 0.44 eV, against a bar of 0.40 and 0.38 for predicting no change", "work of separation": "an error in a change of 1.04 J/m², against a bar of 0.45 and 0.54 for predicting no change"}}, "known_limit": "Against measurements of liquid metals on crystals with a gap, this method's works of separation did worse than predicting no change. They are those of ideal, clean faces, and can be many times the measured ones, above all on diamond, SiC and nitrides. Our DFT code often warns that a k-mesh, which is shifted off Γ, lacks the crystal's symmetry. For 107 bulk crystals with that warning, the HSE06 gaps were within 0.1 eV of VASP's. Its effect on the slabs is untested.", "warnings": ["Nothing tests how far the two crystals would react in time, or whether this interface could be grown. Other faces, endings or oxygen contents can give very different values."], "caution": "Some of these results are doubtful; see the notes after them.", "substrate": {"formula": "ZnRh2O4", "space_group": "Fd-3m", "lattice_lengths_A": [8.506, 8.506, 8.506], "face": "(111)", "cells_in_the_ending": 2, "outer_planes_before_relaxing": "Rh, Zn₂ at 0.6 Å, O₈ at 1.3 Å, Rh₆ at 2.5 Å", "on_the_relaxed_bare_face": "each element's outermost atom lies at a depth of 0.0 Å for Rh, 1.2 Å for Zn and 1.3 Å for O", "hse06_gap_eV": 2.93, "r2scan_rvv10_gap_without_spin_orbit_coupling_eV": 1.38, "spin_orbit_coupling_included": true, "bare_ionisation_energy_eV": 5.46, "bare_electron_affinity_eV": 2.53}, "film": {"formula": "Ti3Al", "space_group": "P6_3/mmc", "lattice_lengths_A": [5.74, 5.74, 4.624], "face": "(0001)", "cells_in_the_ending": 1, "outer_planes_before_relaxing": "Ti₃Al, Ti₃Al at 2.3 Å", "on_the_relaxed_bare_face": "each element's outermost atom lies at a depth of 0.0 Å for Al and 0.2 Å for Ti", "note": "The lattice lengths are the unstrained crystal's, and the bare levels the strained film's.", "bare_work_function_eV": 4.09}, "fit": "2 cells of Ti₃Al(0001) on 2 of ZnRh₂O₄(111), with [11-20] along [1-10], in 62.7 Å² and 180 atoms; the film is strained by +4.8% and +4.8% in the plane and −2.7% along its normal", "values": {"electron_barrier_eV": 0.56, "hole_barrier_eV": 2.38, "work_of_separation_J_per_m2": 5.0, "shortest_distance_across_A": 1.89, "interface_dipole_eV": 1.0}, "standard_errors": {"electron_barrier_eV": 0.12, "hole_barrier_eV": 0.12, "interface_dipole_eV": 0.12}, "definitions": {"electron_barrier_eV": "The substrate's conduction edge less the Fermi level.", "hole_barrier_eV": "The Fermi level less the substrate's valence edge.", "work_of_separation_J_per_m2": "The energy to part the interface into two relaxed slabs, with the film still strained.", "shortest_distance_across_A": "The shortest distance between an atom of the substrate and one of the film.", "interface_dipole_eV": "How far joining raises the film's levels against the substrate's, from where a common vacuum level puts them.", "standard_errors": "Rough allowances for tied endings, a field in a slab, charge in r²SCAN's bands or a semimetal's gap on the k-mesh. They aren't statistical, and leave out the method's own error."}, "search": ["the learned potential PET-MAD, with D3's dispersion, relaxed 32 placings, and has a work of separation of 4.42 J/m² for this one", "ZnRh₂O₄(111) is made neutral by a partly filled outer plane, and ends, before relaxing and in 2 cells of its face, in Rh, Zn₂ at 0.6 Å, O₈ at 1.3 Å, Rh₆ at 2.5 Å", "Ti₃Al ends, before relaxing and in one cell of its face, in Ti₃Al, Ti₃Al at 2.3 Å"], "other_endings": [], "bonding": "shortest distance across 1.89 Å (Ti–O, the film's atom first); contacts within 1.17 times their covalent radii and 0.7 Å of both atoms' shortest: Ti–O 16.0 per nm² at 1.89–2.08 Å, Ti–Rh 8.0 per nm² at 2.42–2.57 Å, Al–Zn 3.2 per nm² at 2.44–2.48 Å, Al–Rh 1.6 per nm² at 2.52 Å, Ti–Zn 1.6 per nm² at 2.66 Å", "structure": {"cell_A": [[-3.007, 5.209, 0.0], [-9.021, -5.209, 0.0], [0.0, 0.0, 48.0]], "symbols": "Rh Zn Zn O O O O O O O O Rh Rh Rh Rh Rh Rh O O O O O O O O Zn Zn Rh Rh Zn Zn O O O O O O O O Rh Rh Rh Rh Rh Rh O O O O O O O O Zn Zn Rh Rh Zn Zn O O O O O O O O Rh Rh Rh Rh Rh Rh O O O O O O O O Zn Zn Rh Rh Zn Zn O O O O O O O O Rh Rh Rh Rh Rh Rh O O O O O O O O Zn Zn Rh Rh Zn Zn O O O O O O O O Rh Rh Rh Rh Rh Rh O O O O O O O O Zn Zn Rh Ti Ti Ti Al Ti Ti Ti Al Ti Ti Ti Al Ti Ti Ti Al Ti Ti Ti Al Ti Ti Ti Al Ti Ti Ti Al Ti Ti Ti Al Ti Ti Ti Al Ti Ti Ti Al", "substrate_atoms": 140, "positions_from_the_learned_potential_A": [[-3.06, 5.18, 6.75], [-6.09, 3.43, 7.96], [-8.98, -1.71, 7.89], [-10.67, -0.81, 8.01], [-4.39, 4.41, 8.05], [-9.04, -3.63, 8.01], [-4.62, -0.79, 8.14], [-7.41, -0.81, 8.14], [-6.0, 1.6, 8.14], [-9.02, 1.73, 8.22], [-3.0, 1.74, 8.22], [-7.51, 0.86, 9.21], [-10.52, 0.87, 9.22], [-6.01, -1.73, 9.21], [-1.51, 0.87, 9.23], [-4.52, 0.86, 9.22], [-3.01, 3.46, 9.23], [-3.01, 5.21, 10.34], [-6.01, -0.0, 10.35], [-7.41, -2.7, 10.41], [-7.63, 2.54, 10.42], [-9.05, 0.14, 10.41], [-4.38, 2.55, 10.42], [-1.63, 2.53, 10.41], [-2.98, 0.14, 10.42], [-6.02, 3.47, 11.08], [-9.01, -1.73, 11.09], [-9.02, 1.74, 11.68], [-3.01, 1.73, 11.69], [-3.01, 5.21, 12.3], [-6.01, -0.0, 12.3], [-7.63, 0.94, 12.96], [-10.41, 0.94, 12.96], [-6.01, -1.87, 12.96], [-1.62, 0.94, 12.96], [-4.39, 0.94, 12.96], [-3.01, 3.34, 12.96], [-6.01, 3.47, 13.06], [-9.02, -1.74, 13.06], [-4.51, 2.6, 14.14], [-7.52, 2.6, 14.14], [-3.01, -0.0, 14.14], [-7.52, -2.6, 14.14], [-1.5, 2.6, 14.14], [-9.02, -0.0, 14.14], [-9.02, 1.74, 15.23], [-3.01, 1.74, 15.23], [-4.39, -0.94, 15.32], [-4.63, 4.27, 15.32], [-6.01, 1.87, 15.32], [-10.41, -0.94, 15.32], [-7.63, -0.94, 15.32], [-9.02, -3.34, 15.32], [-3.01, 5.21, 15.98], [-6.01, -0.0, 15.98], [-6.01, 3.47, 16.6], [-9.02, -1.74, 16.6], [-9.02, 1.74, 17.21], [-3.01, 1.74, 17.21], [-4.63, 2.67, 17.87], [-7.4, 2.67, 17.87], [-3.01, -0.13, 17.87], [-7.63, -2.54, 17.87], [-10.41, -2.54, 17.87], [-9.02, -0.13, 17.87], [-3.01, 5.21, 17.97], [-6.01, -0.0, 17.97], [-10.53, -0.87, 19.05], [-4.51, 4.34, 19.05], [-9.02, -3.47, 19.05], [-4.51, -0.87, 19.05], [-7.52, -0.87, 19.05], [-6.01, 1.74, 19.05], [-6.01, 3.47, 20.14], [-9.02, -1.74, 20.14], [-1.39, 0.8, 20.23], [-10.64, 0.8, 20.23], [-3.01, 3.61, 20.23], [-7.4, 0.8, 20.23], [-4.63, 0.8, 20.23], [-6.01, -1.6, 20.23], [-9.02, 1.74, 20.89], [-3.01, 1.74, 20.89], [-3.01, 5.21, 21.51], [-6.01, -0.0, 21.51], [-6.01, 3.47, 22.12], [-9.02, -1.74, 22.12], [-10.64, -0.8, 22.78], [-4.39, 4.41, 22.78], [-9.02, -3.61, 22.78], [-4.63, -0.8, 22.78], [-7.4, -0.8, 22.78], [-6.01, 1.6, 22.78], [-9.02, 1.74, 22.88], [-3.01, 1.74, 22.88], [-7.52, 0.87, 23.96], [-10.53, 0.87, 23.96], [-6.01, -1.74, 23.96], [-1.5, 0.87, 23.96], [-4.51, 0.87, 23.96], [-3.01, 3.47, 23.96], [-3.01, 5.21, 25.05], [-6.01, -0.0, 25.05], [-7.4, -2.67, 25.14], [-4.63, -2.67, 25.14], [-9.02, 0.13, 25.14], [-4.39, 2.54, 25.14], [-1.62, 2.54, 25.14], [-3.01, 0.13, 25.14], [-3.01, -1.73, 25.74], [-9.02, -1.73, 25.78], [-6.01, -3.47, 26.43], [-3.0, 1.74, 26.4], [-9.02, -5.18, 27.0], [-6.03, -0.01, 26.99], [-7.65, 0.95, 27.74], [-7.39, -4.26, 27.73], [-6.0, -1.87, 27.71], [-1.64, 0.96, 27.72], [-4.41, 0.93, 27.69], [-2.98, 3.36, 27.65], [-3.01, -1.72, 27.78], [-9.04, -1.72, 27.83], [-4.49, 2.64, 28.78], [-4.49, -2.57, 28.9], [-3.02, 0.0, 28.87], [-7.53, -2.58, 28.89], [-10.53, -2.58, 28.9], [-9.03, 0.0, 28.92], [-6.0, -3.45, 30.01], [-3.04, 1.72, 30.06], [-4.39, -0.92, 30.11], [-4.58, 4.28, 29.9], [-5.92, 2.0, 30.01], [-10.43, -0.93, 30.11], [-7.63, -0.92, 30.07], [-9.03, -3.28, 30.0], [-9.05, -5.09, 30.4], [-6.01, 0.13, 30.25], [-8.66, -3.34, 32.43], [-9.24, 1.56, 41.13], [-4.85, -1.24, 41.14], [-7.63, -1.24, 41.13], [-6.24, 1.43, 41.25], [-6.24, 3.13, 39.0], [-7.71, 0.58, 39.0], [-4.76, 0.58, 39.0], [-6.24, -2.04, 38.92], [-9.23, 1.48, 36.72], [-4.76, -1.2, 36.71], [-7.71, -1.19, 36.71], [-6.23, 1.43, 36.72], [-6.19, 3.19, 34.36], [-7.82, 0.54, 34.56], [-4.76, 0.59, 34.48], [-6.22, -2.06, 34.35], [-9.12, 1.53, 31.93], [-4.58, -1.16, 32.08], [-7.61, -1.08, 32.01], [-6.42, 1.25, 32.52], [-3.23, 1.56, 41.13], [-10.86, -1.24, 41.14], [-4.62, 3.97, 41.13], [-9.24, -3.78, 41.25], [-9.25, -2.08, 39.0], [-1.7, 0.58, 39.0], [-10.77, 0.58, 39.0], [-3.23, 3.17, 38.92], [-3.22, 1.48, 36.72], [-10.78, -1.2, 36.71], [-4.7, 4.02, 36.71], [-9.24, -3.78, 36.72], [-9.27, -2.14, 34.52], [-1.89, 0.63, 34.71], [-10.78, 0.53, 34.48], [-3.19, 3.07, 34.37], [-2.9, 1.22, 32.03], [-10.43, -1.37, 32.0], [-4.84, 3.05, 31.41], [-0.71, -0.27, 32.75]], "relaxed_positions_A": [[-3.06, 5.18, 6.75], [-6.09, 3.43, 7.96], [-8.98, -1.71, 7.89], [-10.67, -0.81, 8.01], [-4.39, 4.41, 8.05], [-9.04, -3.63, 8.01], [-4.62, -0.79, 8.14], [-7.41, -0.81, 8.14], [-6.0, 1.6, 8.14], [-9.02, 1.73, 8.22], [-3.0, 1.74, 8.22], [-7.51, 0.86, 9.21], [-10.52, 0.87, 9.22], [-6.01, -1.73, 9.21], [-1.51, 0.87, 9.23], [-4.52, 0.86, 9.22], [-3.01, 3.46, 9.23], [-3.01, 5.21, 10.34], [-6.01, -0.0, 10.35], [-7.41, -2.7, 10.41], [-7.63, 2.54, 10.42], [-9.05, 0.14, 10.41], [-4.38, 2.55, 10.42], [-1.63, 2.53, 10.41], [-2.98, 0.14, 10.42], [-6.02, 3.47, 11.08], [-9.01, -1.73, 11.09], [-9.02, 1.74, 11.68], [-3.01, 1.73, 11.69], [-3.01, 5.21, 12.3], [-6.01, 0.0, 12.3], [-7.63, 0.94, 12.96], [-10.41, 0.94, 12.96], [-6.01, -1.87, 12.96], [-1.62, 0.94, 12.96], [-4.39, 0.94, 12.96], [-3.01, 3.34, 12.96], [-6.01, 3.47, 13.06], [-9.02, -1.74, 13.06], [-4.51, 2.6, 14.14], [-7.52, 2.6, 14.14], [-3.01, 0.0, 14.14], [-7.52, -2.6, 14.14], [-1.5, 2.6, 14.14], [-9.02, 0.0, 14.14], [-9.02, 1.74, 15.23], [-3.01, 1.74, 15.23], [-4.39, -0.94, 15.32], [-4.63, 4.27, 15.32], [-6.01, 1.87, 15.32], [-10.41, -0.94, 15.32], [-7.63, -0.94, 15.32], [-9.02, -3.34, 15.32], [-3.01, 5.21, 15.98], [-6.01, 0.0, 15.98], [-6.01, 3.47, 16.6], [-9.02, -1.74, 16.6], [-9.02, 1.74, 17.21], [-3.01, 1.74, 17.21], [-4.63, 2.67, 17.87], [-7.4, 2.67, 17.87], [-3.01, -0.13, 17.87], [-7.63, -2.54, 17.87], [-10.41, -2.54, 17.87], [-9.02, -0.13, 17.87], [-3.01, 5.21, 17.97], [-6.01, 0.0, 17.97], [-10.53, -0.87, 19.05], [-4.51, 4.34, 19.05], [-9.02, -3.47, 19.05], [-4.51, -0.87, 19.05], [-7.52, -0.87, 19.05], [-6.01, 1.74, 19.05], [-6.01, 3.47, 20.14], [-9.02, -1.74, 20.14], [-1.39, 0.8, 20.23], [-10.64, 0.8, 20.23], [-3.01, 3.61, 20.23], [-7.4, 0.8, 20.23], [-4.63, 0.8, 20.23], [-6.01, -1.6, 20.23], [-9.02, 1.74, 20.89], [-3.01, 1.74, 20.89], [-3.01, 5.21, 21.51], [-6.01, 0.0, 21.51], [-6.01, 3.47, 22.12], [-9.02, -1.74, 22.12], [-10.64, -0.8, 22.78], [-4.39, 4.41, 22.78], [-9.02, -3.61, 22.78], [-4.63, -0.8, 22.78], [-7.4, -0.8, 22.78], [-6.01, 1.6, 22.78], [-9.02, 1.74, 22.88], [-3.01, 1.74, 22.88], [-7.52, 0.87, 23.96], [-10.53, 0.87, 23.96], [-6.01, -1.74, 23.96], [-1.5, 0.87, 23.96], [-4.51, 0.87, 23.96], [-3.01, 3.47, 23.96], [-3.01, 5.21, 25.05], [-6.01, 0.0, 25.05], [-7.4, -2.67, 25.14], [-4.63, -2.67, 25.14], [-9.02, 0.13, 25.14], [-4.39, 2.54, 25.14], [-1.62, 2.54, 25.14], [-3.01, 0.13, 25.14], [-3.02, -1.74, 25.81], [-9.01, -1.73, 25.82], [-6.01, -3.47, 26.46], [-3.01, 1.73, 26.35], [-8.98, -5.13, 27.01], [-6.04, -0.03, 27.04], [-7.62, 0.95, 27.77], [-7.38, -4.25, 27.77], [-6.03, -1.9, 27.81], [-1.64, 0.95, 27.63], [-4.38, 0.93, 27.63], [-2.98, 3.39, 27.51], [-3.09, -1.72, 27.8], [-8.94, -1.71, 27.83], [-4.38, 2.63, 28.72], [-4.48, -2.58, 28.96], [-2.98, 0.07, 28.83], [-7.57, -2.61, 28.99], [-10.66, -2.6, 28.78], [-9.02, -0.02, 28.96], [-6.0, -3.48, 30.13], [-2.86, 1.82, 31.47], [-4.34, -0.9, 30.13], [-4.52, 4.3, 29.89], [-5.82, 1.97, 29.95], [-10.49, -0.94, 29.99], [-7.66, -0.95, 30.23], [-9.23, -3.26, 30.05], [-9.02, -5.08, 30.66], [-5.99, 0.13, 30.44], [-8.35, -3.53, 32.79], [-8.95, 1.37, 41.39], [-4.55, -1.43, 41.39], [-7.33, -1.43, 41.39], [-5.94, 1.24, 41.5], [-5.94, 2.95, 39.25], [-7.42, 0.39, 39.25], [-4.46, 0.39, 39.25], [-5.94, -2.23, 39.18], [-8.94, 1.29, 36.97], [-4.47, -1.39, 36.97], [-7.42, -1.38, 36.97], [-5.93, 1.24, 36.97], [-5.84, 3.16, 34.47], [-7.54, 0.4, 34.77], [-4.45, 0.31, 34.74], [-6.0, -2.26, 34.57], [-8.97, 1.36, 32.06], [-4.55, -1.5, 32.02], [-7.44, -1.27, 32.18], [-6.07, 1.06, 32.74], [-2.93, 1.37, 41.39], [-10.57, -1.43, 41.39], [-4.33, 3.78, 41.39], [-8.95, -3.97, 41.5], [-8.95, -2.26, 39.25], [-1.4, 0.39, 39.25], [-10.48, 0.39, 39.25], [-2.93, 2.98, 39.18], [-2.92, 1.29, 36.97], [-10.48, -1.39, 36.97], [-4.41, 3.83, 36.97], [-8.94, -3.97, 36.97], [-8.99, -2.25, 34.74], [-1.46, 0.45, 34.95], [-10.46, 0.34, 34.77], [-2.9, 2.85, 34.79], [-2.78, 0.29, 32.58], [-10.37, -2.25, 31.47], [-4.49, 2.84, 31.28], [-0.24, -0.66, 32.96]], "largest_force_eV_per_A": 0.076}, "notes_on_the_results": {"warnings": ["The slab of ZnRh₂O₄ carries a field, by which its levels are put 0.79 eV lower at the interface than in its middle. The values are less sure for that.", "Alone, the slab of ZnRh₂O₄ has states deep in its gap, as a face that isn't fully reconstructed does. Its bare levels, the dipole and the work may therefore be far from a real surface's, and so may the line-up where the crystals hardly bond.", "The joined cell has rearranged, moving an atom of Rh in ZnRh₂O₄ by 2.4 Å and an atom of Al in Ti₃Al by 2.0 Å, and another search could end elsewhere.", "The crystals have begun to react or mix, and the values include that. These atoms have lost at least half of their shortest bonds to their own crystal, and are bonded to the other: 1 O of ZnRh₂O₄ (from Rh to Ti) and 1 Rh of ZnRh₂O₄ (from O to Ti)."]}, "run_times": ["structure search with the learned potential PET-MAD and D3 (180 atoms): 597 s on 16 vCPUs (AMD EPYC).", "r²SCAN+rVV10 potentials and edges of a bulk crystal in our DFT code (14 atoms): 10 s on 16 vCPUs (AMD EPYC).", "HSE06 band edges of a bulk crystal in our DFT code (14 atoms): 31 s on 16 vCPUs (Intel Xeon).", "r²SCAN+rVV10 relaxation of a slab in our DFT code, 3 runs (40 to 180 atoms): 60 to 3,086 s each on 16 vCPUs (AMD EPYC).", "r²SCAN+rVV10 single point of a slab in our DFT code (180 atoms): 304 s on 60 vCPUs (Intel Xeon).", "r²SCAN+rVV10 single point of a slab in our DFT code, 2 runs (40 to 140 atoms): 43 to 315 s each on 16 vCPUs (AMD EPYC, Intel Xeon)."]}